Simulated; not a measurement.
{"formula": "SBr4", "space_group": "Ama2", "property": "effective masses", "method": {"name": "r²SCAN+rVV10 without spin–orbit coupling or phonons, as the bare bands' conductivity masses, averaged over each edge's carriers at 300 K", "program": "The DFT code and BoltzTraP2 26.3.1", "known_error": "In our tests against HSE06 with spin–orbit coupling, r²SCAN's mean masses were 8% off for the electrons of 12 semiconductors and 13% off for the holes of nine, which were mostly too light."}, "notes": ["The layers lie in the ac plane.", "A carrier's mass is the harmonic mean over directions.", "The distance to the next band is the least at one k-point, among the states within 0.1 eV of the edge.", "Coordinates of k are in the reciprocal axes of the conventional cell.", "The remaining notes are on the crystal's structure and ground state.", "The gap of a halide in r²SCAN+rVV10 is typically 25 to 35% too narrow, by our tests."], "caution": "The crystal's structure or ground state is in some doubt; see the notes after the results.", "structure": {"cell": {"a": 8.487, "b": 16.45, "c": 4.405}, "sites": [["S", "4b", 0.25, 0.1362, 0], ["Br", "4b", 0.25, 0.0051, 0.141], ["Br", "4b", 0.25, 0.3396, 0.867], ["Br", "8c", 0.0317, 0.1447, 0.703]], "relaxed_in": "r²SCAN+rVV10", "starting_structure": "a guess, made by putting other elements into another crystal's structure, and relaxing or resizing it with learned potentials"}, "values": {"electron_mass_mₑ": 1.4, "electron_masses_by_direction_mₑ": {"along b": 0.81, "along a": 1.5, "along c": 3.3}, "electron_mass_within_layers_mₑ": 2.1, "electron_density_of_states_mass_mₑ": 1.7, "effective_density_of_conduction_states_at_300_K_per_cm3": 5.5e+19, "conduction_bottom_at": "zone-boundary point k = (0, 1, 0)", "distance_to_the_next_conduction_band_eV": 0.1, "hole_mass_mₑ": 1.5, "hole_masses_by_direction_mₑ": {"along a": 0.63, "along c": 3.0, "along b": 24}, "hole_mass_within_layers_mₑ": 1.0, "hole_density_of_states_mass_mₑ": 5.4, "effective_density_of_valence_states_at_300_K_per_cm3": 3.1e+20, "valence_top_at": "zone-boundary point k = (0.5, 0.5, 0.5)", "distance_to_the_next_valence_band_eV": 0.0}, "ground_state": {"method": "r²SCAN+rVV10", "program": "dft", "energy_above_hull_meV_per_atom": 0, "magnetic_order": "none"}, "notes_on_the_results": {"notes": ["The remaining notes are on the crystal's structure and ground state.", "The crystal's relaxation began in space group Pm with 10 atoms in the primitive cell, and ended within 0.03 Å of the higher symmetry of space group Ama2.", "Learned potentials relaxed some other structures of this formula and put them higher, and DFT didn't calculate them, so one may still be lower."]}, "run_times": {"this_property": ["r²SCAN+rVV10 single point with band energies, 6 runs (10 atoms, 45 k-points): from 7 s (bands at 64 k-points) to 27 s (bands at 320 k-points) on 16 vCPUs, summing to 1.7 min.", "r²SCAN+rVV10 single point with band energies (10 atoms, 45 k-points, bands at 1 k-point): 15 s on 4 vCPUs (Intel Xeon).", "BoltzTraP2, band interpolation and Boltzmann transport (10 atoms, 8 bands, 778 irreducible k-points): 29 s on 4 vCPUs (Intel Xeon).", "Together these used 30 vCPU-minutes."]}}